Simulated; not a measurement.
{"formula": "SbS6IF6", "space_group": "P2/c", "property": "orbital make-up of the electronic states", "method": {"name": "r²SCAN+rVV10, with Löwdin's projections of the states", "program": "our DFT code", "known_error": "In our tests on 61 crystals, our DFT code and VASP agreed within 0.05 eV on a centre and 1 point on a share nine times in ten, but another choice of orbitals often changes a share by 10 to 60% of itself, and typically moves a centre by 0.1 eV, or by 0.3 for an early metal's d and 0.7 for a metal's p."}, "notes": ["Our DFT code projects the states on free atoms' orbitals, made orthogonal by Löwdin's method, and our own script averages over energy, so counts and shares are approximate.", "A shell's centre is the mean energy of the middle 80% of its filled states, over all its element's atoms, and its marks are the means around their 10% and 90% points. Its count includes its share of the bonds, so a formally empty shell has one too.", "What a shell has below the lowest energy that is counted, as in the 2s bands of N, O and F, is left out, so its count can be short.", "Energies are from the valence-band top, and states are counted down to −12 eV, or −17 for Sb 5s. A shell may have gaps between its marks, so its centre is a mean and needn't be a level. Weight in a distant band can pull a mark far out, and the centre too.", "The shares of the highest filled and the lowest empty state are means over any states that are degenerate with them. Those within 0.3 eV can differ, since a flatter band nearby can outweigh that state.", "The rest of the states lies in shells that aren't named, such as most elements' outer s, or in no orbital, as between the atoms.", "These states are calculated without spin–orbit coupling, which would split I 5p and Sb 5p.", "The remaining notes are on the crystal's structure and ground state.", "The gap of a halide in r²SCAN+rVV10 is typically 25 to 35% too narrow, by our tests."], "structure": {"cell": {"a": 8.872, "b": 6.664, "c": 11.238, "beta": 119.84}, "sites": [["Sb", "2a", 0, 0, 0], ["S", "4g", 0.2547, 0.44, 0.3862], ["S", "4g", 0.3506, 0.2689, 0.9014], ["S", "4g", 0.4439, 0.2566, 0.3954], ["I", "2f", 0.5, 0.7317, 0.25], ["F", "4g", 0.0672, 0.2321, 0.6127], ["F", "4g", 0.11, 0.0972, 0.4042], ["F", "4g", 0.209, 0.1329, 0.1251]], "relaxed_in": "r²SCAN+rVV10", "starting_structure": "a guess, made by putting other elements into another crystal's structure, and relaxing or resizing it with learned potentials"}, "values": {"filled_shells": {"Sb 5s": {"electrons_per_atom": 0.6, "centre_eV": -9.19, "lower_mark_eV": -9.3, "upper_mark_eV": -9.1}, "Sb 5p": {"electrons_per_atom": 0.8, "centre_eV": -6.0, "lower_mark_eV": -6.3, "upper_mark_eV": -4.4}, "S 3p": {"electrons_per_atom": 3.7, "centre_eV": -3.4, "lower_mark_eV": -7.2, "upper_mark_eV": -0.7}, "I 5p": {"electrons_per_atom": 4.8, "centre_eV": -1.43, "lower_mark_eV": -5.1, "upper_mark_eV": -0.5}, "F 2p": {"electrons_per_atom": 5.6, "centre_eV": -3.96, "lower_mark_eV": -6.3, "upper_mark_eV": -2.9}}, "shares_within_0.3_eV_of_the_valence_band_top_percent": {"S 3p": 79, "I 5p": 13, "F 2p": 1, "the rest": 8}, "shares_within_0.3_eV_of_the_conduction_band_bottom_percent": {"I 5p": 43, "S 3p": 43, "F 2p": 1, "the rest": 14}, "shares_of_the_highest_filled_state_percent": {"S 3p": 79, "I 5p": 12, "the rest": 8}, "shares_of_the_lowest_empty_state_percent": {"I 5p": 43, "S 3p": 41, "F 2p": 1, "Sb 5p": 1, "the rest": 14}}, "ground_state": {"method": "r²SCAN+rVV10", "program": "our DFT code", "energy_above_hull_meV_per_atom": 7, "magnetic_order": "none"}, "run_times": {"this_property": ["Our DFT code, r²SCAN+rVV10 single point with density of states (28 atoms, 36 k-points, 378-point k-mesh for the density of states): 35 s on 16 vCPUs (AMD EPYC)."]}}